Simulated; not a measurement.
{"formula": "Y5RuSn2", "space_group": "Pnma", "property": "Bader charges", "method": {"name": "r²SCAN, with Bader's analysis of the density", "program": "our DFT code", "known_error": "In our tests on over 100 crystals, our DFT code's and VASP's mean charges of an element differed by 0.01 e in the median, and by about 0.3 e at most, in perchlorates, where our DFT code's match a calculation with all the electrons."}, "notes": ["Sites are numbered by element in the order of the structure's list, and are given only where an element's atoms differ by 0.05 e or more.", "A Bader charge is not an oxidation state: in a salt it's usually smaller, and in an alloy it also counts how the atoms share the space.", "Our own script averages the atoms' charges, and gives any maximum of the density on a bond between two like atoms of a non-metal or metalloid to those atoms.", "Electrons between the atoms, as in an electride, count as an atom's unless the density has a maximum there.", "The values leave out spin–orbit coupling."], "values": {"mean_charges_e": {"Y": 1.44, "Ru": -2.78, "Sn": -2.21}, "charges_of_unlike_sites_e": {"Y1": 1.36, "Y2": 1.53, "Y3": 1.53, "Y4": 1.39}, "mean_basin_volumes_Å3": {"Y": 18.7, "Ru": 38.3, "Sn": 42.6}}, "structure": {"cell": {"a": 12.21, "b": 9.061, "c": 7.838}, "sites": [["Y", "4c", 0.0022, 0.25, 0.0363], ["Y", "4c", 0.1972, 0.25, 0.6264], ["Y", "4c", 0.2892, 0.25, 0.1502], ["Y", "8d", 0.0696, 0.529, 0.3199], ["Ru", "4c", 0.008, 0.25, 0.4354], ["Sn", "8d", 0.1691, 0.0043, 0.9244]], "relaxed_in": "r²SCAN", "starting_structure": "a guess, made by putting other elements into another crystal's structure, and relaxing or resizing it with learned potentials"}, "ground_state": {"method": "r²SCAN", "program": "our DFT code", "energy_above_hull_meV_per_atom": 0, "magnetic_order": "none"}, "run_times": {"this_property": ["Our DFT code, r²SCAN single point with Bader charges (32 atoms, 96 k-points): 62 s on 16 vCPUs (Intel Xeon)."]}}